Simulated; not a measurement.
{"formula": "RbCeAuTe3", "space_group": "Cmcm", "property": "Bader charges", "method": {"name": "r²SCAN+rVV10, with Bader's analysis of the density", "program": "our DFT code", "known_error": "In our tests on over 100 crystals, our DFT code's and VASP's mean charges of an element differed by 0.01 e in the median, and by about 0.3 e at most, in perchlorates, where our DFT code's match a calculation with all the electrons."}, "notes": ["Sites are numbered by element in the order of the structure's list, and are given only where an element's atoms differ by 0.05 e or more.", "A Bader charge is not an oxidation state: in a salt it's usually smaller, and in an alloy it also counts how the atoms share the space.", "Our own script averages the atoms' charges, and gives any maximum of the density on a bond between two like atoms of a non-metal or metalloid to those atoms.", "The values leave out spin–orbit coupling.", "The remaining notes are on the crystal's structure and ground state.", "r²SCAN leaves the 4f electron of trivalent Ce at the Fermi level, which can make an insulator a metal. A partly filled 4f shell has several states in r²SCAN, and a calculation can end in one that is up to 0.1 eV per atom above the lowest.", "Without spin–orbit coupling, a narrow gap in r²SCAN+rVV10 of a compound of Sb, Te, Hg or Tl can be too wide as well as too narrow.", "With spin–orbit coupling a gap in r²SCAN+rVV10 is usually too narrow, so it needn't be nearer the real one than the gap without."], "caution": "The crystal's structure or ground state is in some doubt; see the notes after the results.", "structure": {"cell": {"a": 4.425, "b": 15.911, "c": 11.432}, "sites": [["Rb", "4c", 0, 0.2477, 0.25], ["Ce", "4a", 0, 0, 0], ["Au", "4c", 0, 0.5372, 0.25], ["Te", "4c", 0, 0.9294, 0.25], ["Te", "8f", 0, 0.3681, 0.5499]], "relaxed_in": "r²SCAN+rVV10", "starting_structure": "a guess, made by putting other elements into another crystal's structure, and relaxing or resizing it with learned potentials"}, "values": {"mean_charges_e": {"Rb": 0.79, "Ce": 1.68, "Au": -0.4, "Te": -0.69}, "charges_of_unlike_sites_e": {"Te1": -0.59, "Te2": -0.74}, "mean_basin_volumes_Å3": {"Rb": 28.2, "Ce": 20.8, "Au": 26.5, "Te": 41.9}}, "ground_state": {"method": "r²SCAN+rVV10", "program": "our DFT code", "energy_above_hull_meV_per_atom": 11, "magnetic_order": "none"}, "notes_on_the_results": {"notes": ["The remaining notes are on the crystal's structure and ground state.", "Its Ce comes out tetravalent, with no moment, which is doubtful in a compound without N, O, F or Cl: in our tests Ce was trivalent in all 30 such compounds that had a gap and a measured structure, though most of their formulas ask for that. So the real crystal, if it exists, may have moments on Ce, and then a narrower gap or none, whatever the method's usual error."]}, "run_times": {"this_property": ["Our DFT code, r²SCAN+rVV10 single point with Bader charges (12 atoms, 120 k-points): 2.3 min on 4 vCPUs (Intel Xeon)."]}}